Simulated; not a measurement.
{"series": "Core-level shifts of the host's atoms around a guest on a site of S next to a vacancy of S in bulk 2H-WS₂", "what_changes": "the guest and the charge, and with them at times the shape or the kind of site", "about": "These values are gathered from the members' own records, and the series may have further members that aren't given here. A pair of members is compared in the methods that have both. The methods disagree on it if two put it in opposite orders, each by more than any stated margin, and it's otherwise too close to tell if one is within that margin. Signs are counted likewise. A percentage is null where the mean size is within the margin. Agreement between methods doesn't show that they're right.", "quantities": [{"quantity": "the W 4f shift of the defect's own W, or else of the one whose bonds it changes most, or if our count of bonds finds none, of the one within 5.5 Å that has the largest initial-state shift, against its own site in the perfect crystal (or, if it's on none, the mean of the sites), in eV", "methods_and_checks": ["Each is a ΔSCF shift in VASP, with a whole core hole, on r²SCAN's structure in a cell of 120 sites, and is positive for a higher binding energy. A small v is a vacancy. This method missed its lab check: r²SCAN's shifts of hosts' atoms were a mean 56% off those measured for the same bonds at surfaces, at interfaces and in films, mostly too large at charged defects and too small at neutral ones, and its shifts of guests were 89% off. That of Si–H in silicon had the wrong sign, and no metal's line was checked."], "members": [{"member": "C_S–v_S(0)", "note": "The W is on or near a site of its own, 2.0 Å from the nearest part of the defect, and has 1 C at 1.97 Å and 4 S at 2.37 to 2.39 Å.", "r²SCAN": -0.16, "HSE06": -0.13, "PBEsol": -0.18}, {"member": "Cl_S–v_S(+1)", "note": "The W is on or near a site of its own, 2.4 Å from the nearest part of the defect, and has 4 S at 2.39 Å and 1 Cl at 2.43 Å. With the hole the lowest empty level lies only 0.17 eV in PBEsol above the highest filled one, at this k-point. So some charge may have fallen towards that hole, or another final state may lie close by, and this shift is less sure.", "r²SCAN": 0.61, "HSE06": 0.66, "PBEsol": 0.57}, {"member": "Cl_S–v_S(-1)", "note": "The W is on or near a site of its own, 2.4 Å from the nearest part of the defect, and has 4 S at 2.37 to 2.39 Å and 1 Cl at 2.43 Å.", "r²SCAN": -1.09, "HSE06": -1.19, "PBEsol": -1.01}, {"member": "N_S–v_S(+1)", "note": "The W is on or near a site of its own, 1.9 Å from the nearest part of the defect, and has 1 N at 1.94 Å and 4 S at 2.37 to 2.38 Å. With the hole the lowest empty level lies only 0.10 eV in r²SCAN and 0.07 eV in PBEsol above the highest filled one, at this k-point. So some charge may have fallen towards that hole, or another final state may lie close by, and this shift is less sure.", "r²SCAN": 0.61, "HSE06": 0.71, "PBEsol": 0.55}, {"member": "N_S–v_S(-1)", "note": "The W is on or near a site of its own, 2.0 Å from the nearest part of the defect, and has 1 N at 1.99 Å and 4 S at 2.39 to 2.41 Å.", "r²SCAN": -0.49, "HSE06": -0.45, "PBEsol": -0.5}], "agreement": {"margin": 0.1, "all methods": {"on_each_member's_sign": {"agree": 5, "disagree": 0}, "on_each_pair's_order": {"agree": 9, "disagree": 0, "too_close_to_tell": 1}}, "HSE06 against r²SCAN": {"on_each_member's_sign": {"agree": 5, "disagree": 0}, "on_each_pair's_order": {"agree": 9, "disagree": 0, "too_close_to_tell": 1}, "mean_difference": 0.024, "mean_absolute_difference_as_percent_of_the_mean_size": 10.8, "mean_absolute_difference_in_changes_between_members_as_percent_of_their_mean_size": 9.3}, "PBEsol against r²SCAN": {"on_each_member's_sign": {"agree": 5, "disagree": 0}, "on_each_pair's_order": {"agree": 9, "disagree": 0, "too_close_to_tell": 1}, "mean_difference": -0.01, "mean_absolute_difference_as_percent_of_the_mean_size": 7.1, "mean_absolute_difference_in_changes_between_members_as_percent_of_their_mean_size": 6.9}}}, {"quantity": "the S 2p shift of any S that is bonded to H, or else of the defect's own S, or else of the one whose bonds it changes most, or if our count of bonds finds none, of the one within 5.5 Å that has the largest initial-state shift, against its own site in the perfect crystal (or, if it's on none, the mean of the sites), in eV", "methods_and_checks": ["Each is a ΔSCF shift in VASP, with a whole core hole, on r²SCAN's structure in a cell of 120 sites, and is positive for a higher binding energy. A small v is a vacancy. This method missed its lab check: r²SCAN's shifts of hosts' atoms were a mean 56% off those measured for the same bonds at surfaces, at interfaces and in films, mostly too large at charged defects and too small at neutral ones, and its shifts of guests were 89% off. That of Si–H in silicon had the wrong sign, and no metal's line was checked. In our tests on a few gas molecules, the frozen core of this PAW file for S made S 2p shifts about 6% larger than all-electron ΔSCF's in PySCF."], "members": [{"member": "C_S–v_S(0)", "note": "The S is on or near a site of its own, 3.2 Å from the nearest part of the defect, and has 3 W at 2.37 to 2.42 Å. It was chosen for its initial-state shift.", "r²SCAN": 0.07, "HSE06": 0.07, "PBEsol": 0.06}, {"member": "Cl_S–v_S(+1)", "note": "The S is on or near a site of its own, 3.1 Å from the nearest part of the defect, and has 3 W at 2.39 to 2.41 Å. It was chosen for its initial-state shift.", "r²SCAN": 0.53, "HSE06": 0.55, "PBEsol": 0.51}, {"member": "Cl_S–v_S(-1)", "note": "The S is on or near a site of its own, 3.1 Å from the nearest part of the defect, and has 3 W at 2.40 to 2.46 Å and 1 Cl at 3.10 Å. It was chosen for its initial-state shift.", "r²SCAN": -0.65, "HSE06": -0.68, "PBEsol": -0.6}, {"member": "N_S–v_S(+1)", "note": "The S is on or near a site of its own, 3.3 Å from the nearest part of the defect, and has 3 W at 2.37 to 2.42 Å. It was chosen for its initial-state shift.", "r²SCAN": 0.54, "HSE06": 0.57, "PBEsol": 0.51}, {"member": "N_S–v_S(-1)", "note": "The S is on or near a site of its own, 3.2 Å from the nearest part of the defect, and has 3 W at 2.37 to 2.39 Å. It was chosen for its initial-state shift.", "r²SCAN": -0.56, "HSE06": -0.57, "PBEsol": -0.54}], "agreement": {"margin": 0.1, "all methods": {"on_each_member's_sign": {"agree": 4, "disagree": 0, "too_close_to_tell": 1}, "on_each_pair's_order": {"agree": 8, "disagree": 0, "too_close_to_tell": 2}}, "HSE06 against r²SCAN": {"on_each_member's_sign": {"agree": 4, "disagree": 0, "too_close_to_tell": 1}, "on_each_pair's_order": {"agree": 8, "disagree": 0, "too_close_to_tell": 2}, "mean_difference": 0.002, "mean_absolute_difference_as_percent_of_the_mean_size": 3.8, "mean_absolute_difference_in_changes_between_members_as_percent_of_their_mean_size": 4.3}, "PBEsol against r²SCAN": {"on_each_member's_sign": {"agree": 4, "disagree": 0, "too_close_to_tell": 1}, "on_each_pair's_order": {"agree": 8, "disagree": 0, "too_close_to_tell": 2}, "mean_difference": 0.002, "mean_absolute_difference_as_percent_of_the_mean_size": 5.5, "mean_absolute_difference_in_changes_between_members_as_percent_of_their_mean_size": 5.8}}}]}